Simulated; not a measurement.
{"material": "P2₁/m HfS₃(001) on R-3m GeSb₂Te₄(0001)", "family": "junctions of semiconductors and insulators", "design": {"substrate": "GeSb2Te4", "film": "HfS3", "fit": 1}, "method": "One abrupt interface between two stoichiometric slabs in vacuum, at 0 K, with the film strained to the substrate. Indices are on the axes of each space group's standard setting. Each crystal was relaxed beforehand in r²SCAN+rVV10 in VASP. The learned potential PET-MAD ranked its faces and endings, and with D3 chose the arrangement, and but for magnetic metals and some other magnets set the film's thinning and inner displacements and each slab's far face, which DFT holds as they are. r²SCAN+rVV10 in our DFT code (PAW, 480 eV, dipole correction) relaxed up to 6 Å on each side of the interface, and the same atoms of each slab alone, for up to three pairs of endings. The values are those of the pair with the highest work of separation less the cost of its two cuts, which is the potential's less what the bare slabs gain in DFT. Band edges are those of the unstrained bulk crystals in HSE06, plus any spin–orbit shift, lined up by the atoms' potentials in each slab's middle, and followed to the interface along any field there. The spin–orbit shifts of GeSb₂Te₄ are HSE06's own, on that build. They're how far the whole zone's edges move, against the mean potential, when the coupling is turned on. The spin–orbit shifts of HfS₃ are from r²SCAN in VASP. For HfS₃, VASP's first run ended with a residual of over 0.02 in its density, so the shifts are a second's, which left the kinetic energy's density unmixed.", "check_against_measurements": {"summary": "The valence offsets were compared with published measurements on 103 pairs, whatever face was measured, and the conduction offsets on 40, many of them derived from measured gaps. They were 0.91 and 0.93 eV off (root mean square). Half of the valence offsets were within 0.38 eV, but 19 missed by over 1 eV, and the worst by 3.9 eV. Sorted afterwards, those with a face that is said to be made neutral by a partly filled plane, or with a warning of a field, did no better than predicting no change, and those with a gap of over 6 eV were about 1.2 eV off. The work and the dipole are unchecked. About a fifth of the library was added after this comparison: most of its magnets, ordered alloys and semimetals, every crystal of over 24 atoms, and those with Pr, Nd or a noble gas.", "properties": {"valence offset": {"bar": "missed, with a mean error in a change of 0.92 eV, against a bar of 0.35 and 1.76 for predicting no change", "least_change_taken_as_resolved": "0.95 eV"}, "conduction offset": {"bar": "missed, with a mean error in a change of 0.70 eV, against a bar of 0.35 and 1.42 for predicting no change", "least_change_taken_as_resolved": "0.95 eV"}}}, "known_limit": "Our DFT code often warns that a k-mesh, which is shifted off Γ, lacks the crystal's symmetry. For 107 bulk crystals with that warning, the HSE06 gaps were within 0.1 eV of VASP's. Its effect on the slabs is untested.", "warnings": ["GeSb₂Te₄ is a small ordered cell, which stands for a crystal whose mixed atoms are usually disordered. Its gap and band edges may differ from a random one's by a few tenths of an eV.", "Nothing tests how far the two crystals would react in time, or whether this interface could be grown. Other faces, endings or oxygen contents can give very different values."], "caution": "Some of these results are doubtful; see the notes after them.", "substrate": {"formula": "GeSb2Te4", "space_group": "R-3m", "lattice_lengths_A": [4.26, 4.26, 41.25], "face": "(0001)", "cells_in_the_ending": 1, "outer_planes_before_relaxing": "Te, Sb at 1.7 Å", "on_the_relaxed_bare_face": "each element's outermost atom lies at a depth of 0.0 Å for Te, 1.7 Å for Sb and 5.4 Å for Ge", "hse06_gap_eV": 0.12, "r2scan_rvv10_gap_without_spin_orbit_coupling_eV": 0.31, "spin_orbit_coupling_included": true, "bare_ionisation_energy_eV": 4.57, "bare_electron_affinity_eV": 4.44}, "film": {"formula": "HfS3", "space_group": "P2_1/m", "lattice_lengths_A": [5.096, 3.591, 8.996], "face": "(001)", "cells_in_the_ending": 1, "outer_planes_before_relaxing": "S₂, Hf at 1.6 Å, S at 2.5 Å", "on_the_relaxed_bare_face": "each element's outermost atom lies at a depth of 0.0 Å for S and 1.5 Å for Hf", "note": "The lattice lengths are the unstrained crystal's, and the bare levels the strained film's.", "hse06_gap_eV": 1.93, "r2scan_rvv10_gap_without_spin_orbit_coupling_eV": 1.41, "spin_orbit_coupling_included": true, "bare_ionisation_energy_eV": 6.64, "bare_electron_affinity_eV": 4.71}, "fit": "4 cells of HfS₃(001) on 5 of GeSb₂Te₄(0001), with [010] along [10-10], in 78.6 Å² and 166 atoms; the film is strained by +4.5% and +2.7% in the plane and −1.8% along its normal", "values": {"valence_offset_eV": -2.07, "conduction_offset_eV": -0.27, "work_of_separation_J_per_m2": 0.28, "shortest_distance_across_A": 3.76, "interface_dipole_eV": -0.0, "alignment": "a broken gap (type III), with the lower conduction edge in HfS₃ and the higher valence edge in GeSb₂Te₄"}, "standard_errors": {"valence_offset_eV": 0.2, "conduction_offset_eV": 0.2, "interface_dipole_eV": 0.2}, "definitions": {"valence_offset_eV": "The film's valence edge less the substrate's.", "conduction_offset_eV": "The film's conduction edge less the substrate's.", "work_of_separation_J_per_m2": "The energy to part the interface into two relaxed slabs, with the film still strained.", "shortest_distance_across_A": "The shortest distance between an atom of the substrate and one of the film.", "interface_dipole_eV": "How far joining raises the film's levels against the substrate's, from where a common vacuum level puts them.", "standard_errors": "Rough allowances for tied endings, a field in a slab, charge in r²SCAN's bands or a semimetal's gap on the k-mesh. They aren't statistical, and leave out the method's own error."}, "search": ["the learned potential PET-MAD, with D3's dispersion, relaxed 32 placings, and has a work of separation of 0.30 J/m² for this one", "GeSb₂Te₄ ends, before relaxing and in one cell of its face, in Te, Sb at 1.7 Å", "HfS₃ ends, before relaxing and in one cell of its face, in S₂, Hf at 1.6 Å, S at 2.5 Å"], "other_endings": [], "bonding": "shortest distance across 3.76 Å (S–Te, the film's atom first); contacts within 1.17 times their covalent radii and 0.7 Å of both atoms' shortest: none", "structure": {"cell_A": [[0.0, 7.378, 0.0], [-10.65, -3.689, 0.0], [0.0, 0.0, 64.0]], "symbols": "Te Sb Te Ge Te Sb Te Te Sb Te Ge Te Sb Te Te Sb Te Ge Te Sb Te Te Sb Te Ge Te Sb Te Te Sb Te Ge Te Sb Te Te Sb Te Ge Te Sb Te Te Sb Te Ge Te Sb Te Te Sb Te Ge Te Sb Te Te Sb Te Ge Te Sb Te Te Sb Te Ge Te Sb Te S S Hf S S Hf S S S S Hf S S Hf S S S S Hf S S Hf S S S S Hf S S Hf S S S S Hf S S Hf S S S S Hf S S Hf S S S S Hf S S Hf S S S S Hf S S Hf S S S S Hf S S Hf S S S S Hf S S Hf S S S S Hf S S Hf S S S S Hf S S Hf S S", "substrate_atoms": 70, "positions_from_the_learned_potential_A": [[-8.52, 2.46, 6.51], [-6.38, 1.23, 8.21], [-8.52, 0.0, 10.22], [-8.52, 2.46, 11.88], [-6.39, 1.23, 13.56], [-6.39, 3.69, 15.57], [-8.52, 2.46, 17.27], [-6.39, 1.23, 20.23], [-8.52, 0.0, 21.93], [-8.52, 2.46, 23.94], [-6.39, 1.23, 25.63], [-6.39, 3.69, 27.26], [-8.52, 2.47, 29.28], [-6.39, 1.23, 30.96], [-4.26, 2.46, 6.51], [-2.12, 1.23, 8.21], [-4.26, 0.0, 10.22], [-4.26, 2.46, 11.88], [-2.13, 1.23, 13.56], [-2.13, 3.69, 15.57], [-4.26, 2.46, 17.27], [-2.13, 1.23, 20.23], [-4.26, 0.0, 21.93], [-4.26, 2.46, 23.94], [-2.13, 1.23, 25.63], [-2.13, 3.69, 27.27], [-4.27, 2.47, 29.28], [-2.14, 1.24, 30.96], [-6.39, -1.23, 6.51], [-4.25, 4.92, 8.21], [-6.39, 3.69, 10.22], [-6.39, -1.23, 11.88], [-4.26, 4.92, 13.56], [-4.26, -0.0, 15.57], [-6.39, -1.23, 17.27], [-4.26, 4.92, 20.23], [-6.39, 3.69, 21.93], [-6.39, -1.23, 23.94], [-4.26, 4.92, 25.63], [-4.26, 0.0, 27.27], [-6.39, -1.22, 29.28], [-4.28, 4.93, 30.99], [-10.65, -1.23, 6.51], [-8.51, -2.46, 8.21], [-10.65, -3.69, 10.22], [-10.65, -1.23, 11.88], [-8.52, -2.46, 13.56], [-8.52, -0.0, 15.57], [-10.65, -1.23, 17.27], [-8.52, -2.46, 20.23], [-10.65, -3.69, 21.93], [-10.65, -1.23, 23.94], [-8.52, -2.46, 25.63], [-8.52, 0.0, 27.26], [-0.0, 2.48, 29.28], [-8.53, -2.45, 30.96], [-2.13, 6.15, 6.51], [-10.64, 1.23, 8.21], [-2.13, 3.69, 10.22], [-2.13, 6.15, 11.88], [-0.0, 4.92, 13.56], [-0.0, 7.38, 15.57], [-2.13, 6.15, 17.27], [-0.0, 4.92, 20.23], [-2.13, 3.69, 21.93], [-2.13, 6.15, 23.94], [-0.0, 4.92, 25.63], [-0.0, 0.0, 27.27], [-2.13, 6.15, 29.3], [-10.63, 1.24, 30.99], [-2.97, 4.94, 57.48], [-6.22, 4.92, 57.49], [-7.25, 3.08, 55.96], [-4.59, 3.08, 55.1], [-7.25, -2.45, 54.15], [-4.59, 4.93, 53.29], [-5.64, 3.09, 51.77], [-3.56, 3.07, 51.76], [-7.06, -2.42, 48.73], [-4.98, 4.92, 48.73], [-6.02, 3.09, 47.21], [-3.36, 3.08, 46.35], [-6.02, 4.93, 45.39], [-3.36, 4.93, 44.53], [-4.41, 3.09, 43.01], [-7.65, 3.07, 42.99], [-5.83, 4.95, 39.97], [-3.75, 4.92, 39.97], [-4.79, 3.09, 38.45], [-7.45, 3.09, 37.59], [-4.78, 4.93, 36.63], [-7.46, -2.45, 35.79], [-3.16, 3.09, 34.26], [-6.42, 3.1, 34.25], [-8.29, 1.25, 57.48], [-0.89, 4.92, 57.49], [-1.93, 3.08, 55.96], [-9.91, -0.61, 55.1], [-1.92, 4.93, 54.15], [-9.92, 1.24, 53.29], [-0.31, 3.09, 51.77], [-8.88, -0.62, 51.76], [-1.73, 4.95, 48.73], [-10.31, 1.23, 48.73], [-0.7, 3.09, 47.21], [-8.68, -0.6, 46.35], [-0.7, 4.93, 45.39], [-8.68, 1.24, 44.53], [-9.73, -0.6, 43.01], [-2.33, 3.07, 42.99], [-0.5, 4.95, 39.97], [-9.07, 1.23, 39.97], [-10.11, -0.6, 38.45], [-2.12, 3.09, 37.59], [-10.11, 1.24, 36.63], [-2.12, 4.93, 35.79], [-8.49, -0.58, 34.26], [-1.09, 3.08, 34.25], [-2.97, 1.25, 57.48], [-6.22, 1.23, 57.49], [-7.25, -0.6, 55.96], [-4.59, -0.61, 55.1], [-7.25, 1.24, 54.15], [-4.59, 1.24, 53.29], [-5.64, -0.6, 51.77], [-3.56, -0.62, 51.76], [-7.06, 1.26, 48.73], [-4.98, 1.23, 48.73], [-6.02, -0.6, 47.21], [-3.36, -0.6, 46.35], [-6.02, 1.24, 45.39], [-3.36, 1.24, 44.53], [-4.41, -0.6, 43.01], [-7.65, -0.62, 42.99], [-5.83, 1.26, 39.97], [-3.75, 1.23, 39.97], [-4.79, -0.6, 38.45], [-7.45, -0.6, 37.59], [-4.78, 1.24, 36.63], [-7.44, 1.25, 35.79], [-3.16, -0.59, 34.26], [-6.41, -0.62, 34.25], [-8.29, -2.44, 57.48], [-0.89, 1.23, 57.49], [-1.93, -0.6, 55.96], [-9.91, 3.08, 55.1], [-1.92, 1.24, 54.15], [-9.92, -2.45, 53.29], [-0.31, 6.78, 51.77], [-8.88, 3.07, 51.76], [-1.73, 1.26, 48.73], [-10.31, -2.46, 48.73], [-0.7, 6.78, 47.21], [-8.68, 3.08, 46.35], [-0.7, 1.24, 45.39], [-8.68, -2.45, 44.53], [-9.73, 3.09, 43.01], [-2.33, -0.62, 42.99], [-0.5, 1.26, 39.97], [-9.07, -2.46, 39.97], [-10.11, 3.09, 38.45], [-2.12, -0.6, 37.59], [-10.11, -2.45, 36.63], [-2.12, 1.24, 35.79], [-8.49, 3.08, 34.26], [-1.09, 6.77, 34.25]], "relaxed_positions_A": [[-8.52, 2.46, 6.51], [-6.38, 1.23, 8.21], [-8.52, 0.0, 10.22], [-8.52, 2.46, 11.88], [-6.39, 1.23, 13.56], [-6.39, 3.69, 15.57], [-8.52, 2.46, 17.27], [-6.39, 1.23, 20.23], [-8.52, 0.0, 21.93], [-8.52, 2.46, 23.94], [-6.39, 1.23, 25.63], [-6.39, 3.7, 27.29], [-8.52, 2.47, 29.3], [-6.4, 1.24, 30.98], [-4.26, 2.46, 6.51], [-2.12, 1.23, 8.21], [-4.26, 0.0, 10.22], [-4.26, 2.46, 11.88], [-2.13, 1.23, 13.56], [-2.13, 3.69, 15.57], [-4.26, 2.46, 17.27], [-2.13, 1.23, 20.23], [-4.26, 0.0, 21.93], [-4.26, 2.46, 23.94], [-2.13, 1.23, 25.63], [-2.13, 3.7, 27.3], [-4.26, 2.48, 29.3], [-2.13, 1.25, 30.98], [-6.39, -1.23, 6.51], [-4.25, 4.92, 8.21], [-6.39, 3.69, 10.22], [-6.39, -1.23, 11.88], [-4.26, 4.92, 13.56], [-4.26, 0.0, 15.57], [-6.39, -1.23, 17.27], [-4.26, 4.92, 20.23], [-6.39, 3.69, 21.93], [-6.39, -1.23, 23.94], [-4.26, 4.92, 25.63], [-4.26, 0.01, 27.3], [-6.39, -1.22, 29.3], [-4.28, 4.94, 31.01], [-10.65, -1.23, 6.51], [-8.51, -2.46, 8.21], [-10.65, -3.69, 10.22], [-10.65, -1.23, 11.88], [-8.52, -2.46, 13.56], [-8.52, 0.0, 15.57], [-10.65, -1.23, 17.27], [-8.52, -2.46, 20.23], [-10.65, -3.69, 21.93], [-10.65, -1.23, 23.94], [-8.52, -2.46, 25.63], [-8.52, 0.01, 27.29], [-0.0, 2.48, 29.3], [-8.52, -2.45, 30.98], [-2.13, 6.15, 6.51], [-10.64, 1.23, 8.21], [-2.13, 3.69, 10.22], [-2.13, 6.15, 11.88], [0.0, 4.92, 13.56], [0.0, 7.38, 15.57], [-2.13, 6.15, 17.27], [0.0, 4.92, 20.23], [-2.13, 3.69, 21.93], [-2.13, 6.15, 23.94], [0.0, 4.92, 25.63], [-0.01, 0.01, 27.3], [-2.13, 6.15, 29.32], [-10.64, 1.25, 31.01], [-2.97, 4.94, 57.5], [-6.21, 4.92, 57.51], [-7.25, 3.09, 55.98], [-4.58, 3.08, 55.12], [-7.25, -2.45, 54.16], [-4.59, 4.93, 53.3], [-5.63, 3.09, 51.79], [-3.56, 3.07, 51.77], [-7.06, -2.42, 48.75], [-4.98, 4.92, 48.75], [-6.02, 3.09, 47.22], [-3.35, 3.09, 46.36], [-6.02, 4.93, 45.4], [-3.36, 4.93, 44.54], [-4.4, 3.09, 43.03], [-7.65, 3.07, 43.01], [-5.82, 4.95, 39.99], [-3.75, 4.92, 39.98], [-4.79, 3.09, 38.46], [-7.45, 3.09, 37.61], [-4.79, 4.93, 36.64], [-7.46, -2.44, 35.79], [-3.16, 3.09, 34.26], [-6.41, 3.1, 34.26], [-8.29, 1.25, 57.5], [-0.89, 4.92, 57.51], [-1.92, 3.09, 55.98], [-9.91, -0.61, 55.12], [-1.92, 4.93, 54.16], [-9.91, 1.24, 53.3], [-0.31, 3.09, 51.79], [-8.88, -0.62, 51.77], [-1.73, 4.95, 48.75], [-10.3, 1.23, 48.75], [-0.69, 3.09, 47.22], [-8.68, -0.6, 46.36], [-0.69, 4.93, 45.4], [-8.68, 1.24, 44.54], [-9.73, -0.59, 43.03], [-2.33, 3.07, 43.01], [-0.5, 4.95, 39.99], [-9.07, 1.23, 39.98], [-10.11, -0.6, 38.46], [-2.12, 3.09, 37.61], [-10.11, 1.25, 36.64], [-2.12, 4.93, 35.78], [-8.49, -0.58, 34.26], [-1.08, 3.09, 34.26], [-2.97, 1.25, 57.5], [-6.21, 1.23, 57.51], [-7.25, -0.6, 55.98], [-4.58, -0.61, 55.12], [-7.25, 1.24, 54.16], [-4.59, 1.24, 53.3], [-5.63, -0.59, 51.79], [-3.56, -0.62, 51.77], [-7.06, 1.27, 48.75], [-4.98, 1.23, 48.75], [-6.02, -0.6, 47.22], [-3.35, -0.6, 46.36], [-6.02, 1.24, 45.4], [-3.36, 1.24, 44.54], [-4.4, -0.59, 43.03], [-7.65, -0.62, 43.01], [-5.82, 1.27, 39.99], [-3.75, 1.23, 39.98], [-4.79, -0.6, 38.46], [-7.45, -0.6, 37.61], [-4.79, 1.25, 36.64], [-7.44, 1.25, 35.79], [-3.16, -0.59, 34.26], [-6.41, -0.62, 34.26], [-8.29, -2.44, 57.5], [-0.89, 1.23, 57.51], [-1.92, -0.6, 55.98], [-9.91, 3.08, 55.12], [-1.92, 1.24, 54.16], [-9.91, -2.45, 53.3], [-0.31, 6.78, 51.79], [-8.88, 3.07, 51.77], [-1.73, 1.27, 48.75], [-10.3, -2.46, 48.75], [-0.69, 6.78, 47.22], [-8.68, 3.09, 46.36], [-0.69, 1.24, 45.4], [-8.68, -2.45, 44.54], [-9.73, 3.09, 43.03], [-2.33, -0.62, 43.01], [-0.5, 1.27, 39.99], [-9.07, -2.46, 39.98], [-10.11, 3.09, 38.46], [-2.12, -0.6, 37.61], [-10.11, -2.44, 36.64], [-2.12, 1.25, 35.79], [-8.49, 3.08, 34.26], [-1.08, 6.78, 34.26]], "largest_force_eV_per_A": 0.017}, "notes_on_the_results": {"warnings": ["Spin–orbit coupling may close or invert GeSb₂Te₄'s gap, so its edges may be out by a few tenths of an eV.", "In the slab of HfS₃, the elements' potentials have shifted from the bulk's by amounts that differ by 0.29 eV, and their mean places its edges.", "In r²SCAN's narrower gaps the two crystals' bands overlap, so charge that passes between them may make the offsets too small.", "The comparison with measurements had no search of the whole zone, and took every spin–orbit shift from r²SCAN, so it doesn't test how the edges of GeSb₂Te₄ are found here."]}, "run_times": ["structure search with the learned potential PET-MAD and D3 (166 atoms): 230 s on 16 vCPUs (AMD EPYC).", "r²SCAN+rVV10 potentials and edges of a bulk crystal in our DFT code, 2 runs (7 to 8 atoms): 7 to 18 s each on 16 vCPUs (Intel Xeon).", "HSE06 band edges of a bulk crystal in our DFT code, 2 runs (7 to 8 atoms): 13 to 31 s each on 16 vCPUs (AMD EPYC, Intel Xeon).", "r²SCAN+rVV10 relaxation of a slab in our DFT code, 3 runs (70 to 166 atoms): 39 to 500 s each on 16 vCPUs (AMD EPYC, Intel Xeon).", "r²SCAN+rVV10 single point of a slab in our DFT code, 3 runs (70 to 166 atoms): 30 to 508 s each on 16 vCPUs (AMD EPYC, Intel Xeon).", "HSE06 band edges of GeSb₂Te₄, at listed points and over the zone, in our DFT code (7 atoms): 35 s on 16 vCPUs (Intel Xeon).", "HSE06 band edges of GeSb₂Te₄ over the zone, without and with spin–orbit coupling, each started from r²SCAN, in our DFT code (7 atoms): 131 s on 16 vCPUs (Intel Xeon).", "HSE06 band edges of HfS₃, at listed points and over the zone, in our DFT code (8 atoms): 8 s on 16 vCPUs (AMD EPYC)."]}